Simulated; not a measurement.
{"property": "how strain changes a point defect's energies", "host": "monoclinic HfO2", "formula": "HfO2", "defect": "Ca on a site of Hf paired with an interstitial H", "symbol": "Ca_Hf–H_i", "method": "Plane-wave PAW DFT, in a supercell of 144 sites with one k-point away from Γ, Gaussian smearing of 0.01 eV and no symmetry, at 0 K and without vibrations, dispersion or spin–orbit coupling. Each charge starts from its own lowest site, structure and spin, which a search of many sites, rebonded shapes and random moves had found in r²SCAN and HSE06, without strain and with an older build. HSE06 relaxed the atoms to 0.005 eV/Å without strain, and to 0.01 at each strain of the series. DD-r²SCAN and r²SCAN each moved the atoms again, without strain. Each method has its own lattice and elastic constants, and its cutoff's middle is 510 eV in HSE06, 570 eV in DD-r²SCAN and 570 eV in r²SCAN. DD-r²SCAN is a dielectric-dependent global hybrid on r²SCAN, whose 22.0% of exact exchange is the inverse of r²SCAN's optical permittivity. Each relaxed cell was searched for lower electronic states. A strained one starts from the unstrained structure and magnetic order, so another form may come lower under strain. Dipoles come from the stress less the perfect supercell's, averaged over the defect's own symmetry. Charged formation energies have Kumagai and Oba's correction, with r²SCAN's static permittivity and its slope in the strain. Their dipoles take the band edge's own slope, in place of the program's estimated offset.", "known_error": "Against measurements, and as a share of their mean size, HSE06 missed the volumes of 12 dopants in Si, Ge, GaAs and diamond by 20% on average, the pressure shifts of 16 levels in Si, Ge, GaAs and InP by 19%, and the traceless dipoles of 6 defects in Si and diamond by 26%, with every clear sign right. Most of those levels' shifts are largely the band's own. No other host was checked, and so no oxide or nitride.", "definitions": "Strain and stress are positive in tension. The conventional cell's a lies along x and its b in the plane of x and y, and tensors are listed as xx, yy, zz, yz, xz and xy. The elastic dipole is minus the formation energy's slope in the strain, with the atoms' chemical potentials fixed. The relaxation volume is that energy's slope in the pressure, where 1 Å³ is 6.24 meV/GPa. It's the crystal's change of volume at a fixed number of sites. An atom's listed neighbours are only its nearest, and may leave out bonds that are over about a tenth longer. A charged defect's values depend on where its electrons go, and have the Fermi level tied to the valence band's top unless they name the conduction band. Where a strain splits either edge, dipoles and slopes take its mean, while the series takes the highest valence state and the lowest conduction one. Under biaxial strain the crystal is a film on the named plane with a free face, and under uniaxial stress a bar along the named direction with free sides, both by linear elasticity. The values hold only for the printed form and its copies under the host's symmetry. Any form on an unlike site or along an unlike bond wasn't strained, though it can lie close in energy and have slopes of the other sign.", "notes": ["At the charge -3: In the search this pair lay above its separated parts at every Fermi level, so it isn't bound, and would last only while they can't move.", "By the search it can also take the charge +1 and +2, at which it wasn't strained.", "At a biaxial strain of -2% in HSE06, the charge -3 may have changed its form, as an atom moved 0.58 Å and its energy is 28 meV lower than the stresses account for."], "host_crystal": {"space_group": "P2_1/c", "a_b_c_Å": {"HSE06": [5.127, 5.174, 5.302], "DD-r²SCAN": [5.102, 5.164, 5.274], "r²SCAN": [5.113, 5.182, 5.295]}, "β_in_HSE06_degrees": 99.6, "volume_per_atom_Å3": {"HSE06": 11.56, "DD-r²SCAN": 11.42, "r²SCAN": 11.53}, "bulk_modulus_GPa": {"HSE06": 209, "DD-r²SCAN": 202, "r²SCAN": 195}, "elastic_constants_in_HSE06_GPa": {"C11": 358, "C12": 180, "C13": 107, "C15": 45, "C22": 421, "C23": 174, "C25": -9, "C33": 305, "C35": 2, "C44": 97, "C46": -11, "C55": 101, "C66": 141}, "band_gap_eV": {"HSE06": 5.72, "DD-r²SCAN": 6.59, "r²SCAN": 4.59}, "gap_under_pressure_meV_per_GPa": {"HSE06": 0.4, "DD-r²SCAN": 7.8, "r²SCAN": 5.4}, "dipole_to_add_per_unit_charge_for_the_conduction_band_in_HSE06_eV": [0.9, 1.7, -2.1, 0.0, -2.7, 0.0]}, "states": [{"charge": -1, "net_spin_μB": 0, "structure_in_HSE06": {"point_group_within_0.1_Å": "1", "in_words": "One Ca has 1 H at 2.17 Å and 7 O at 2.24 to 2.37 Å, and lies 0.19 Å from a site of Hf, which in the perfect crystal has 7 neighbours at a mean 2.15 Å. One H lies between the sites, with 1 O at 0.98 Å.", "nearest_atoms_Å": ["Ca -0.97 0.33 0.35", "H 0.98 -0.32 -0.37", "O 0.54 -1.19 -0.47", "O 1.10 1.20 0.50", "O -1.58 1.81 -1.23", "O -2.06 1.90 1.55", "O -2.54 -0.96 1.38", "O -0.06 -0.46 2.31", "O -1.98 -0.88 -1.43"]}, "Bader_charges_and_volumes_in_HSE06": "Ca +1.58 e and 10.2 Å³; H +0.61 e and 1.5 Å³; the perfect host's Hf +2.77 e and 9.8 Å³; the perfect host's O -1.39 e and 12.5 Å³", "elastic_dipole_eV": {"HSE06": [15.3, 9.3, 6.7, -0.7, -1.1, -3.8], "DD-r²SCAN": [15.9, 9.5, 7.9, -0.6, -1.2, -4.0], "r²SCAN": [15.3, 9.1, 7.5, -0.6, -1.0, -3.8]}, "relaxation_volume_Å3": {"HSE06": 8.2, "DD-r²SCAN": 9.3, "r²SCAN": 9.1}, "relaxation_volume_with_the_Fermi_level_at_the_conduction_band_Å3": {"HSE06": 8.1, "DD-r²SCAN": 8.0, "r²SCAN": 8.2}, "slopes_of_the_formation_energy": {"meV_per_%_of_biaxial_strain": {"(0 0 1)": {"HSE06": -187, "DD-r²SCAN": -182, "r²SCAN": -176}}, "meV_per_%_of_strain_under_uniaxial_stress": {"[1 0 0]": {"HSE06": -114, "DD-r²SCAN": -122, "r²SCAN": -115}}}}, {"charge": -3, "net_spin_μB": 0, "structure_in_HSE06": {"point_group_within_0.1_Å": "1", "in_words": "One Ca has 7 O at 2.21 to 2.43 Å, and lies on a site of Hf, which in the perfect crystal has 7 neighbours at a mean 2.15 Å. One H lies between the sites, with 2 Hf at 2.01 to 2.02 Å, 4 O at 2.21 to 2.25 Å and 1 Hf at 2.59 Å. One O has 2 Hf at 1.96 to 2.03 Å, 1 Ca at 2.22 Å and 1 H at 2.25 Å, and lies 0.56 Å from a site of O, which in the perfect crystal has 3 neighbours at a mean 2.08 Å.", "nearest_atoms_Å": ["Ca -1.44 -0.62 0.12", "O 0.12 0.82 0.78", "H 1.28 -0.17 -0.87", "Hf 1.40 1.78 -0.36", "Hf 1.85 -0.24 -2.79", "Hf 0.94 -0.21 2.32", "O 2.62 -1.81 -1.53", "O -0.27 -2.34 -0.62", "O 3.20 0.84 -1.32", "O 0.76 1.43 -2.35", "O -2.18 0.90 -1.40", "O -0.65 -1.41 2.13", "O -2.70 0.96 1.39", "O -3.14 -1.87 1.20", "O -2.67 -1.80 -1.60", "Hf 3.63 -0.68 0.11"]}, "Bader_charges_and_volumes_in_HSE06": "Ca +1.59 e and 10.5 Å³; H -0.55 e and 6.4 Å³; O -1.34 e and 12.5 Å³", "elastic_dipole_eV": {"HSE06": [23.8, 12.4, 9.6, -2.0, -1.4, -2.4], "DD-r²SCAN": [25.6, 12.0, 13.9, -2.1, -1.3, -2.6], "r²SCAN": [24.4, 11.7, 12.6, -2.0, -1.1, -2.5]}, "relaxation_volume_Å3": {"HSE06": 12.2, "DD-r²SCAN": 15.1, "r²SCAN": 14.6}, "relaxation_volume_with_the_Fermi_level_at_the_conduction_band_Å3": {"HSE06": 12.0, "DD-r²SCAN": 11.4, "r²SCAN": 12.0}, "slopes_of_the_formation_energy": {"meV_per_%_of_biaxial_strain": {"(0 0 1)": {"HSE06": -278, "DD-r²SCAN": -247, "r²SCAN": -244}}, "meV_per_%_of_strain_under_uniaxial_stress": {"[1 0 0]": {"HSE06": -185, "DD-r²SCAN": -204, "r²SCAN": -192}}}}], "levels": [{"transition": "(-1/-3)", "above_the_valence_band_eV": {"HSE06": 4.6, "DD-r²SCAN": 5.07, "r²SCAN": 3.77}, "growth_of_its_distance_from_the_valence_band_meV_per_GPa": {"HSE06": 13, "DD-r²SCAN": 18, "r²SCAN": 17}, "growth_of_its_distance_from_the_conduction_band_meV_per_GPa": {"HSE06": -12, "DD-r²SCAN": -10, "r²SCAN": -12}}], "agreement_of_the_methods": "Each of the defect's volumes and slopes has 3 methods. Of the 10 that aren't close to zero, they agree on every sign, and their range is a median 10% of the largest size. They agree on the order of the charges' volumes.", "series_in_HSE06": {"hydrostatic_pressure": {"volume_change_%": [-1.5, 0.0, 1.5], "pressure_GPa": [3.05, 0.0, -3.16], "band_gap_eV": [5.732, 5.718, 5.723], "charge_-1": {"change_in_formation_energy_meV": [166, 0, -159], "mean_distance_from_Ca_to_its_1_nearest_H_Å": [2.149, 2.174, 2.204], "mean_distance_from_H_to_its_1_nearest_O_Å": [0.99, 0.985, 0.98]}, "charge_-3": {"change_in_formation_energy_meV": [273, 0, -219], "mean_distance_from_Ca_to_its_7_nearest_O_Å": [2.299, 2.312, 2.325], "mean_distance_from_H_to_its_2_nearest_Hf_Å": [2.002, 2.013, 2.026]}, "(-1/-3)_above_the_valence_band_eV": [4.655, 4.602, 4.572]}, "biaxial_strain_on_(0 0 1)": {"strain_%": [-2.0, -1.0, 0.0, 1.0, 2.0], "stress_GPa": [-8.91, -4.41, 0.0, 4.24, 8.28], "volume_change_per_unit_strain": 1.08, "band_gap_eV": [5.882, 5.782, 5.718, 5.67, 5.63], "rise_of_the_valence_top_beyond_its_mean_slope_meV": [-37, -8, 0, -7, -28], "charge_-1": {"change_in_formation_energy_meV": [407, 194, 0, -183, -357], "mean_distance_from_Ca_to_its_1_nearest_H_Å": [2.153, 2.16, 2.174, 2.192, 2.213], "mean_distance_from_H_to_its_1_nearest_O_Å": [0.982, 0.985, 0.985, 0.984, 0.983]}, "charge_-3": {"change_in_formation_energy_meV": [501, 286, 0, -265, -510], "mean_distance_from_Ca_to_its_7_nearest_O_Å": [2.305, 2.305, 2.312, 2.319, 2.328], "mean_distance_from_H_to_its_2_nearest_Hf_Å": [2.297, 2.036, 2.013, 2.003, 1.996]}, "(-1/-3)_above_the_valence_band_eV": [4.649, 4.648, 4.602, 4.561, 4.526]}, "uniaxial_stress_along_[1 0 0]": {"strain_%": [-1.0, 0.0, 1.0], "stress_GPa": [-2.48, 0.0, 2.59], "volume_change_per_unit_strain": 0.49, "band_gap_eV": [5.737, 5.718, 5.7], "charge_-1": {"change_in_formation_energy_meV": [112, 0, -116], "mean_distance_from_Ca_to_its_1_nearest_H_Å": [2.167, 2.174, 2.182], "mean_distance_from_H_to_its_1_nearest_O_Å": [0.985, 0.985, 0.985]}, "charge_-3": {"change_in_formation_energy_meV": [186, 0, -187], "mean_distance_from_Ca_to_its_7_nearest_O_Å": [2.312, 2.312, 2.312], "mean_distance_from_H_to_its_2_nearest_Hf_Å": [2.015, 2.013, 2.012]}, "(-1/-3)_above_the_valence_band_eV": [4.639, 4.602, 4.566]}}, "run_times": ["HSE06 relaxation and search for lower states of the perfect supercell, in the DFT code (144 atoms): 42 s on one H200.", "HSE06 relaxation and search for lower states, in the DFT code, 3 runs (145 atoms): 43 to 52 s each on one H100.", "HSE06 relaxations and searches for lower states under strain of the perfect supercell, in the DFT code, 2 runs (144 atoms): 76 to 92 s each on one H200.", "HSE06 relaxations and searches for lower states under strain of the perfect supercell, in the DFT code (144 atoms): 138 s on one H100.", "HSE06 relaxations and searches for lower states under strain, in the DFT code, 2 runs (145 atoms): 281 to 330 s each on one H100.", "DD-r²SCAN relaxation and search for lower states of the perfect supercell, in the DFT code (144 atoms): 56 s on one H200.", "DD-r²SCAN relaxation and search for lower states, in the DFT code, 2 runs (145 atoms): 56 to 57 s each on one H100.", "r²SCAN relaxation and search for lower states of the perfect supercell, in the DFT code (144 atoms): 178 s on 16 vCPUs (AMD EPYC).", "r²SCAN relaxation and search for lower states, in the DFT code, 2 runs (145 atoms): 241 to 258 s each on 16 vCPUs (Intel Xeon 6975P-C)."]}